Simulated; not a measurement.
{"film": "amorphous In–Ga–Zn oxide (In:Ga:Zn = 1:1:4)", "defect": "one added O", "series": "Added O atoms in amorphous In–Ga–Zn oxide (In:Ga:Zn = 1:1:4), from site to site", "method": "Plane-wave PAW DFT in our DFT code, at the one k-point (¼, ¼, ¼) and at the film's own fixed lattice. r²SCAN found the structures, with the middle of a smooth cutoff at 330 eV in the searches and then at 540 eV. HSE06, DD-PBE0 and HISS are single points at those structures, at 510 eV. DD-PBE0 has 1/ε∞ = 0.272 of exact exchange, by the film's calculated ε∞, and HISS is a double range-separated hybrid. An even number of electrons was relaxed without spin, and then tested for a lower magnetic state in r²SCAN, but in the hybrids only at a peroxide's saddles with a narrow gap. \"HSE06, relaxed\" is no single point, but has each structure converged again in HSE06. At each charge DFT relaxed starting structures about the site. Where a first round of those gave a form of the wanted sort, with an even number of electrons, a learned potential proposed more. The lowest form of that sort was taken, which needn't be the lowest in the cell. Where hops were searched, it then settled, step by step, into any lower minimum that it reaches with its charge kept, either over less than 0.2 eV or, if that minimum is no hop away, by a way no higher than its lowest hop. The film wasn't annealed about it. At −2 the added O is an oxide ion like the rest, and is taken to be the one that is left over when all O are matched to the perfect film's sites by the least movement. At 0 two O are bonded, as a peroxide. The first starts lay within about 3.5 Å of the chosen O, and were followed wherever they relaxed to. The charge −1, which has one hole within 4.2 Å of the added O, was searched from their forms. A single hole counts as trapped if two atoms have at least 0.45 of its spin in r²SCAN, by Hirshfeld's moments. r²SCAN tends to spread a hole, and to distort the film too little about it. It may find none where a hybrid would, and the hybrids' single points may bind one too weakly. That, or a missed form, would make the correlation energy U too low. So a hole was also relaxed in HSE06 directly, with the metals pushed back from one O near the defect, and the spin set there. It began from r²SCAN's lowest minimum, or from the form with no hole, and r²SCAN's starts may include its result. In \"HSE06, relaxed\", levels and comparisons between sites take the lower of the two forms, unless that hole went over 4.2 Å away. Where it's over 0.1 eV the lower, those comparisons leave out the other methods' values that involve this charge, as a film's means always do. They leave out those values in every method where HSE06's hole didn't stay at the defect, and r²SCAN's lies over 0.2 eV above one that spread or went elsewhere. A hop moves the defect by over 1.5 Å, or changes which anions are bonded to each other. It keeps its charge all the way, and in r²SCAN has a barrier back of at least 0.15 eV. Ways on which the charge leaves for a band weren't aimed at, and don't count. An oxide ion often moves by pushing on the next, so any O within 3 Å of it may make that move. But where the spare's own place moves no more than 1.5 Å, it's called a rearrangement, and isn't ranked among the ion's hops. A peroxide's paths were searched without spin, so a lower one on which its two holes part would be missed. A hop's barrier is r²SCAN's highest saddle over the start, with no zero-point energy or correction for images. Where it has several, those within 0.1 eV of that one were tested too, and some lower ones, as where its prefactor is large. So was every saddle at which a peroxide's bond is over 1.6 Å long, or shared with a third O, as the hybrids raise those. Its rate adds the waiting time over any of them that lengthens the wait by a quarter or more in some method. An untested one may still be the slowest. A rate is along that one way, and counts no time in any minimum but the start. A hop's end may fall further. A single hop may be undone, so these aren't the activation energies of diffusion. Climbing-image nudged elastic bands (NEBs) ran towards the likeliest neighbouring minima. A saddle was sought at each hump, and any that converged was relaxed down both sides, until saddles, or NEBs with no hump, joined the two ends, or a few rounds had run. The lowest hops found are given, with each sort of end in turn. Rates are from harmonic transition-state theory with quantum modes and no thermal expansion, times Skodje and Truhlar's tunnelling factor for a parabolic barrier. A prefactor is one saddle's rate divided by exp(−barrier/kT), so it includes the zero-point energy, which the barrier leaves out. Every method's rate has r²SCAN's prefactor, in which any other mode within 15 cm⁻¹ of zero counts as 15. The modes are the whole cell's, at the lower cutoff. Structures and charges are r²SCAN's. A way that was still unjoined after a few rounds of NEBs was dropped, unless those put it under every joined hop, in which case more were run. In, Ga and Zn count as bonded to O, F or N within 2.65, 2.35 and 2.5 Å, and to Cl within 0.35 more. Two anions are bonded within 2.1 Å, or 2.3 with Cl. A metal's count of O leaves out an added O₂. Its bond to O is broken or made if it passes that length by 0.15 Å on both sides.", "film's_making": "The film is modelled by 6 cubic, periodic and stoichiometric cells of 156 atoms, with no surface and no hydrogen of their own. A learned potential cooled each from a melt, at 10 K/ps from 1,900 to 700 K, at no pressure. 2 more of this film's cells were dropped for beginning to crystallise. r²SCAN relaxed the cells to zero pressure, though a cube keeps a shear stress of about 1 GPa, and aged them: it put a vacancy (neutral, and +2) or a proton at each O, or a hydride beside each metal atom, relaxed, undid that and relaxed again, and kept any form that was over 0.04 eV lower with no O–O or metal–metal bond. A wider search can still find lower ones. A sputtered or ALD film isn't made so, and its structure may differ.", "known_errors": "At 14 sites of seven such defects in two compositions, r²SCAN's search was repeated with about twice the starts and paths. Two, of F and Cl in an O's place, found lower starts and hadn't ended. Of the others' 14 lowest barriers, eight stayed within 0.05 eV, and six fell, by 3 to 23%, so a lower hop is often missed. Converged again in cells four times as large, in r²SCAN at the lower cutoff, 13 barriers moved by 0.06 eV (root mean square; 4% of their mean), and one of them by about 20%. Another, which moves 26 atoms, didn't converge there. At the same structures, 94 r²SCAN barriers, none of them O₂'s, differed in VASP by 0.05 eV (root mean square; 4% of their mean), and the oxide ion's by 9%. Against the RPA at the same structures, 131 barriers of F, Cl, N₂ and the oxide ion differed by 8% in r²SCAN, 4% in HSE06, 5% in DD-PBE0 and 14% in HISS (root mean squares, over their mean of 1.3 eV). But 31 of a peroxide were on average 5% under the RPA's in r²SCAN, and 28% over it in HSE06, 33% in DD-PBE0 and 55% in HISS. These defects' prefactors weren't tested, and nor was the harmonic approximation.", "lab_check": "We know of no measured barrier or rate that is surely this defect's, so these values are unchecked.", "cell": {"atoms": "In12 Ga12 Zn48 O84", "side_Å": 12.55, "film's_density_g/cm³": 5.7}, "site": "cell 5, site 98, an O that was chosen at random, apart from its cell's others", "charges": [{"charge": "−2", "start": {"it_is": "an oxide ion", "its_anions": [{"atom": "O", "its_metals_(and_how_many_O_each_has)": "Zn at 1.97 Å (4 O), Zn at 2.03 Å (4 O), In at 2.20 Å (6 O), Zn at 2.29 Å (5 O)", "Bader_charge_e": -1.27}]}, "other_charges'_lowest_forms,_with_electrons_at_the_conduction_edge": {"0": {"away_Å": 3.0}, "−1": {"away_Å": 2.4}}, "search": "22 relaxations at neighbouring places, 17 NEBs and 13 saddles, some of which may be the same", "hops": [{"hop": "the spare oxide ion moves on", "the_spare's_place_moves,_whichever_O_takes_it,_by_Å": 2.32, "saddles_on_the_way": 1, "film's_change": {"furthest_move": "O by 2.32 Å", "move_over_0.5_Å": "3 O and 2 Zn", "bonds_broken": "4 Zn–O", "bonds_made": "1 In–O and 3 Zn–O"}, "saddle": {"its_unstable_mode_moves_most": "O", "imaginary_wavenumber_cm⁻¹": 96}, "end": {"it_is": "an oxide ion", "its_anions": [{"atom": "O", "its_metals_(and_how_many_O_each_has)": "Zn at 1.94 Å (5 O), In at 2.04 Å (7 O), In at 2.14 Å (6 O)", "Bader_charge_e": -1.26}]}, "end_over_the_start_eV": {"r²SCAN": 0.52, "HSE06": 0.55, "DD-PBE0": 0.53, "HISS": 0.45, "HSE06, relaxed": 0.54}, "barrier_eV": {"r²SCAN": 0.78, "HSE06": 0.81, "DD-PBE0": 0.79, "HISS": 0.68, "HSE06, relaxed": 0.8}, "barrier's_range_across_methods": {"eV": 0.13, "percent_of_their_mean": 17}, "zero-point_change_eV": 0.06, "rates": {"100 °C": {"prefactor_THz": 0.55, "log10_of_the_rate_per_second": {"r²SCAN": 1.2, "HSE06": 0.8, "DD-PBE0": 1.1, "HISS": 2.6, "HSE06, relaxed": 0.9}}, "250 °C": {"prefactor_THz": 0.77, "log10_of_the_rate_per_second": {"r²SCAN": 4.4, "HSE06": 4.1, "DD-PBE0": 4.3, "HISS": 5.4, "HSE06, relaxed": 4.1}, "range_in_decades": 1.3}, "400 °C": {"prefactor_THz": 0.89, "log10_of_the_rate_per_second": {"r²SCAN": 6.1, "HSE06": 5.9, "DD-PBE0": 6.0, "HISS": 6.9, "HSE06, relaxed": 5.9}, "range_in_decades": 1.0}}}, {"hop": "the spare oxide ion moves on", "the_spare's_place_moves,_whichever_O_takes_it,_by_Å": 2.56, "saddles_on_the_way": 1, "film's_change": {"furthest_move": "O by 2.56 Å", "move_over_0.5_Å": "11 O, 1 In, 5 Zn and 1 Ga", "bonds_broken": "3 In–O and 9 Zn–O", "bonds_made": "4 In–O and 6 Zn–O"}, "saddle": {"its_unstable_mode_moves_most": "Zn", "atoms_within_3.5_Å_of_the_moving_O_xyz": "O 0.00 0.00 0.00; Zn 0.32 0.97 -1.67; In -1.98 -0.48 0.95; Zn 0.65 -2.32 0.28; In 0.43 2.20 0.98; O -0.71 -2.13 1.68; Zn 0.56 -0.80 2.65; O 1.19 0.99 2.47; O -2.52 -1.44 -0.71; O -1.36 0.41 -2.71; O -1.65 2.33 1.21; O 0.58 2.91 -0.99; O -1.67 0.13 2.91; O 2.11 -2.18 1.66", "imaginary_wavenumber_cm⁻¹": 99}, "end": {"it_is": "an oxide ion", "its_anions": [{"atom": "O", "its_metals_(and_how_many_O_each_has)": "Zn at 2.00 Å (4 O), Zn at 2.07 Å (4 O), In at 2.18 Å (5 O), In at 2.21 Å (5 O)", "Bader_charge_e": -1.29}]}, "end_over_the_start_eV": {"r²SCAN": 0.4, "HSE06": 0.43, "DD-PBE0": 0.42, "HISS": 0.36, "HSE06, relaxed": 0.43}, "barrier_eV": {"r²SCAN": 0.94, "HSE06": 1.03, "DD-PBE0": 1.04, "HISS": 1.08, "HSE06, relaxed": 1.03}, "barrier's_range_across_methods": {"eV": 0.13, "percent_of_their_mean": 13}, "zero-point_change_eV": 0.0, "rates": {"100 °C": {"prefactor_THz": 2.2, "log10_of_the_rate_per_second": {"r²SCAN": -0.4, "HSE06": -1.6, "HISS": -2.2, "HSE06, relaxed": -1.5}}, "250 °C": {"prefactor_THz": 2.3, "log10_of_the_rate_per_second": {"r²SCAN": 3.3, "HSE06": 2.4, "DD-PBE0": 2.3, "HISS": 2.0, "HSE06, relaxed": 2.5}, "range_in_decades": 1.3}, "400 °C": {"prefactor_THz": 2.3, "log10_of_the_rate_per_second": {"r²SCAN": 5.3, "HSE06": 4.6, "DD-PBE0": 4.5, "HISS": 4.3, "HSE06, relaxed": 4.7}, "range_in_decades": 1.0}}, "notes": ["Much of the cell rearranges on the way, so its barrier and prefactor may depend strongly on the cell's size."]}], "barriers_of_the_other_hops_that_were_found,_in_r²SCAN_at_the_lower_cutoff_eV": [1.19, 1.42, 2.04, 2.56]}, {"charge": "0", "start": {"it_is": "a peroxide ion", "bonds": ["O–O at 1.502 Å"], "its_anions": [{"atom": "O", "its_metals_(and_how_many_O_each_has)": "Zn at 1.94 Å (4 O), Zn at 1.94 Å (4 O), In at 2.54 Å (6 O)", "Bader_charge_e": -0.75}, {"atom": "O", "its_metals_(and_how_many_O_each_has)": "In at 2.12 Å (6 O), Zn at 2.21 Å (5 O)", "Bader_charge_e": -0.67}]}, "other_charges'_lowest_forms,_with_electrons_at_the_conduction_edge": {"−1": {"away_Å": 1.3, "over_this_start,_with_that_move_but_no_barrier_eV": {"r²SCAN": -0.43, "HSE06": -0.47, "DD-PBE0": -0.88, "HISS": -0.96, "HSE06, relaxed": -0.48}}, "−2": {"away_Å": 3.0}}, "search": "36 relaxations at neighbouring places, 12 NEBs and 16 saddles, some of which may be the same", "hops": [{"hop": "the O–O bond passes to another pair of O", "saddles_on_the_way": 1, "film's_change": {"furthest_move": "O by 1.44 Å", "move_over_0.5_Å": "2 O and 2 Zn", "bonds_broken": "1 In–O and 1 Zn–O", "bonds_made": "1 Zn–O"}, "saddle": {"its_unstable_mode_moves_most": "O", "bonds": ["O–O at 1.902 Å"], "its_anions": [{"atom": "O", "its_metals_(and_how_many_O_each_has)": "Zn at 2.12 Å (5 O), In at 2.14 Å (5 O), In at 2.15 Å (4 O), Zn at 2.39 Å (5 O)", "Bader_charge_e": -0.98}, {"atom": "O", "its_metals_(and_how_many_O_each_has)": "Zn at 2.00 Å (5 O), In at 2.35 Å (7 O)", "Bader_charge_e": -0.65}], "moving_O's_metals": "Zn at 2.00 Å (5 O), In at 2.35 Å (7 O)", "imaginary_wavenumber_cm⁻¹": 319}, "end": {"it_is": "a peroxide ion", "bonds": ["O–O at 1.505 Å"], "its_anions": [{"atom": "O", "its_metals_(and_how_many_O_each_has)": "Zn at 1.90 Å (4 O)", "Bader_charge_e": -0.64}, {"atom": "O", "its_metals_(and_how_many_O_each_has)": "In at 2.13 Å (5 O), In at 2.14 Å (4 O), Zn at 2.29 Å (5 O)", "Bader_charge_e": -0.77}]}, "end_over_the_start_eV": {"r²SCAN": 0.83, "HSE06": 0.83, "DD-PBE0": 0.83, "HISS": 0.79, "HSE06, relaxed": 0.84}, "barrier_eV": {"r²SCAN": 1.3, "HSE06": 1.71, "DD-PBE0": 1.76, "HISS": 1.98, "HSE06, relaxed": 1.71}, "barrier's_range_across_methods": {"eV": 0.68, "percent_of_their_mean": 40}, "zero-point_change_eV": -0.06, "rates": {"100 °C": {"prefactor_THz": 190.0, "log10_of_the_rate_per_second": {"r²SCAN": -3.2, "HSE06": -8.8, "DD-PBE0": -9.5, "HISS": -12.5, "HSE06, relaxed": -8.8}, "range_in_decades": 9.2}, "250 °C": {"prefactor_THz": 160.0, "log10_of_the_rate_per_second": {"r²SCAN": 1.7, "HSE06": -2.3, "DD-PBE0": -2.8, "HISS": -4.9, "HSE06, relaxed": -2.3}, "range_in_decades": 6.6}, "400 °C": {"prefactor_THz": 140.0, "log10_of_the_rate_per_second": {"r²SCAN": 4.4, "HSE06": 1.3, "DD-PBE0": 1.0, "HISS": -0.7, "HSE06, relaxed": 1.4}, "range_in_decades": 5.1}}}], "barriers_of_the_other_hops_that_were_found,_in_r²SCAN_at_the_lower_cutoff_eV": [1.43], "notes": ["r²SCAN's search found a way at about 1.09 eV on which its charge or spin doesn't stay in place, and which isn't counted.", "In r²SCAN, HSE06, DD-PBE0, HISS and relaxed HSE06, another charge's lowest form lies under the top of every hop that was found, so it may sooner change its charge in a film that has free electrons. Doing so in place may take more."]}], "note_on_the_runs": "A run of rough relaxations has up to four, with the time of all and the steps of the longest.", "run_times": ["rough r²SCAN relaxations of a search, in our DFT code, 15 runs (157 atoms): 392 to 1,121 s each on 4 vCPUs (AMD EPYC, Intel Xeon).", "rough r²SCAN bands, with their saddles and descents, in our DFT code, 29 runs (157 atoms): 307 to 5,420 s each on 4 vCPUs (AMD EPYC, Intel Xeon).", "r²SCAN saddle search and single point, in our DFT code, 3 runs (157 atoms): 381 to 441 s each on 8 vCPUs (AMD EPYC, Intel Xeon).", "single points in HSE06, DD-PBE0, HISS, with the search for lower states, in our DFT code, 2 runs (157 atoms): 40 to 50 s each on one H100.", "HSE06 saddle search and single point, in our DFT code, 3 runs (157 atoms): 583 to 930 s each on 16 vCPUs (AMD EPYC).", "r²SCAN relaxation and single point, in our DFT code, 3 runs (157 atoms): 158 to 205 s each on 8 vCPUs (AMD EPYC).", "single points in HSE06, DD-PBE0, HISS, with the search for lower states, in our DFT code, 3 runs (157 atoms): 602 to 798 s each on 16 vCPUs (AMD EPYC, Intel Xeon).", "HSE06 relaxation and single point, in our DFT code, 3 runs (157 atoms): 322 to 426 s each on 16 vCPUs (AMD EPYC).", "the whole cell's rough r²SCAN force constants, by finite differences, in our DFT code, 3 runs (157 atoms): 154 to 218 s each on one H100.", "single points in HSE06, DD-PBE0, HISS, with the search for lower states, in our DFT code (157 atoms): 5,318 s on 32 vCPUs (Intel Xeon).", "the whole cell's rough r²SCAN force constants, by finite differences, in our DFT code, 2 runs (157 atoms): 9,195 to 9,902 s each on 4 vCPUs (AMD EPYC)."]}